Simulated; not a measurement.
{"material": "I-42m Cu₂ZnGeSe₄(001) on I4/mcm AgAuF₄(100)", "family": "junctions of semiconductors and insulators", "design": {"substrate": "AgAuF4", "film": "Cu2ZnGeSe4", "fit": 1}, "method": "One abrupt interface between two stoichiometric slabs in vacuum, at 0 K, with the film strained to the substrate. Indices are on the axes of each space group's standard setting. Each crystal was relaxed beforehand in r²SCAN+rVV10 in VASP. The learned potential PET-MAD ranked its faces and endings, and with D3 chose the arrangement, and but for magnetic metals and some other magnets set the film's thinning and inner displacements and each slab's far face, which DFT holds as they are. r²SCAN+rVV10 in our DFT code (PAW, 480 eV, dipole correction) relaxed up to 6 Å on each side of the interface, and the same atoms of each slab alone, for up to three pairs of endings. The values are those of the pair with the highest work of separation less the cost of its two cuts, which is the potential's less what the bare slabs gain in DFT. Band edges are those of the unstrained bulk crystals in HSE06, plus any spin–orbit shift from r²SCAN in VASP, lined up by the atoms' potentials in each slab's middle, and followed to the interface along any field there.", "check_against_measurements": {"summary": "The valence offsets were compared with published measurements on 103 pairs, whatever face was measured, and the conduction offsets on 40, many of them derived from measured gaps. They were 0.91 and 0.93 eV off (root mean square). Half of the valence offsets were within 0.38 eV, but 19 missed by over 1 eV, and the worst by 3.9 eV. Sorted afterwards, those with a face that is said to be made neutral by a partly filled plane, or with a warning of a field, did no better than predicting no change, and those with a gap of over 6 eV were about 1.2 eV off. The work and the dipole are unchecked. About a fifth of the library was added after this comparison: most of its magnets, ordered alloys and semimetals, every crystal of over 24 atoms, and those with Pr, Nd or a noble gas.", "properties": {"valence offset": {"bar": "missed, with a mean error in a change of 0.92 eV, against a bar of 0.35 and 1.76 for predicting no change", "least_change_taken_as_resolved": "0.95 eV"}, "conduction offset": {"bar": "missed, with a mean error in a change of 0.70 eV, against a bar of 0.35 and 1.42 for predicting no change", "least_change_taken_as_resolved": "0.95 eV"}}}, "warnings": ["Nothing tests how far the two crystals would react in time, or whether this interface could be grown. Other faces, endings or oxygen contents can give very different values."], "caution": "Some of these results are doubtful; see the notes after them.", "substrate": {"formula": "AgAuF4", "space_group": "I4/mcm", "lattice_lengths_A": [5.623, 5.623, 10.803], "face": "(100)", "cells_in_the_ending": 1, "outer_planes_before_relaxing": "F₄, Ag₂Au₂ at 1.0 Å, F₄ at 2.0 Å, F₄ at 2.8 Å", "on_the_relaxed_bare_face": "each element's outermost atom lies at a depth of 0.0 Å for F, 0.9 Å for Au and 1.0 Å for Ag", "hse06_gap_eV": 2.3, "r2scan_rvv10_gap_without_spin_orbit_coupling_eV": 1.03, "spin_orbit_coupling_included": true, "bare_ionisation_energy_eV": 7.97, "bare_electron_affinity_eV": 5.67}, "film": {"formula": "Cu2ZnGeSe4", "space_group": "I-42m", "lattice_lengths_A": [5.562, 5.562, 11.136], "face": "(001)", "cells_in_the_ending": 1, "outer_planes_before_relaxing": "Cu, Se₂ at 1.3 Å, ZnGe at 2.8 Å (the cut goes through a plane of Cu₂, and leaves it partly filled, with Cu)", "on_the_relaxed_bare_face": "each element's outermost atom lies at a depth of 0.0 Å for Cu, 0.2 Å for Se, 1.6 Å for Zn and 1.7 Å for Ge", "note": "The lattice lengths are the unstrained crystal's, and the bare levels the strained film's.", "hse06_gap_eV": 0.8, "r2scan_rvv10_gap_without_spin_orbit_coupling_eV": 0.11, "spin_orbit_coupling_included": true, "bare_ionisation_energy_eV": 5.17, "bare_electron_affinity_eV": 4.37}, "fit": "2 cells of Cu₂ZnGeSe₄(001) on 1 of AgAuF₄(100), with [010] along [010], in 60.7 Å² and 160 atoms; the film is strained by +1.1% and −2.9% in the plane and +1.2% along its normal", "values": {"valence_offset_eV": 1.34, "conduction_offset_eV": -0.17, "work_of_separation_J_per_m2": 0.47, "shortest_distance_across_A": 2.09, "interface_dipole_eV": -1.47, "alignment": "straddling (type I), with the lower conduction edge in Cu₂ZnGeSe₄ and the higher valence edge in Cu₂ZnGeSe₄"}, "standard_errors": {"valence_offset_eV": 0.2, "conduction_offset_eV": 0.2, "interface_dipole_eV": 0.2}, "definitions": {"valence_offset_eV": "The film's valence edge less the substrate's.", "conduction_offset_eV": "The film's conduction edge less the substrate's.", "work_of_separation_J_per_m2": "The energy to part the interface into two relaxed slabs, with the film still strained.", "shortest_distance_across_A": "The shortest distance between an atom of the substrate and one of the film.", "interface_dipole_eV": "How far joining raises the film's levels against the substrate's, from where a common vacuum level puts them.", "standard_errors": "Rough allowances for tied endings, a field in a slab, charge in r²SCAN's bands or a semimetal's gap on the k-mesh. They aren't statistical, and leave out the method's own error."}, "search": ["the learned potential PET-MAD, with D3's dispersion, relaxed 32 placings, and has a work of separation of 0.55 J/m² for this one", "AgAuF₄ ends, before relaxing and in one cell of its face, in F₄, Ag₂Au₂ at 1.0 Å, F₄ at 2.0 Å, F₄ at 2.8 Å", "Cu₂ZnGeSe₄ ends, before relaxing and in one cell of its face, in Cu, Se₂ at 1.3 Å, ZnGe at 2.8 Å (the cut goes through a plane of Cu₂, and leaves it partly filled, with Cu)"], "other_endings": [], "bonding": "shortest distance across 2.09 Å (Cu–F, the film's atom first); contacts within 1.17 times their covalent radii and 0.7 Å of both atoms' shortest: Cu–F 4.9 per nm² at 2.09–2.19 Å, Se–Ag 1.6 per nm² at 3.05 Å", "structure": {"cell_A": [[5.623, 0.0, 0.0], [0.0, 10.803, 0.0], [0.0, 0.0, 57.6]], "symbols": "F F F F Ag Ag Au Au F F F F F F F F Ag Ag Au Au F F F F F F F F Ag Ag Au Au F F F F F F F F Ag Ag Au Au F F F F F F F F Ag Ag Au Au F F F F F F F F Ag Ag Au Au F F F F F F F F Ag Ag Au Au F F F F F F F F Ag Ag Au Au F F F F Cu Se Se Zn Ge Se Se Cu Cu Se Se Zn Ge Se Se Cu Cu Se Se Zn Ge Se Se Cu Cu Se Se Zn Ge Se Se Cu Cu Se Se Zn Ge Se Se Cu Cu Se Se Zn Ge Se Se Cu Cu Se Se Zn Ge Se Se Cu Cu Se Se Zn Ge Se Se Cu", "substrate_atoms": 96, "positions_from_the_learned_potential_A": [[1.2, 6.76, 6.84], [4.45, 9.42, 6.85], [1.19, 4.03, 6.85], [4.43, 1.35, 6.84], [2.81, 2.69, 7.82], [2.81, 8.1, 7.83], [0.16, 5.4, 7.74], [5.47, 10.8, 7.74], [4.7, 4.04, 8.65], [0.91, 1.36, 8.64], [4.72, 6.76, 8.65], [0.93, 9.44, 8.65], [3.75, 1.38, 9.7], [1.87, 4.01, 9.7], [3.76, 9.42, 9.7], [1.87, 6.78, 9.7], [0.0, 8.1, 10.61], [5.62, 2.7, 10.61], [2.78, 10.8, 10.67], [2.85, 5.4, 10.67], [1.8, 9.42, 11.64], [3.82, 6.78, 11.63], [1.8, 1.38, 11.63], [3.82, 4.02, 11.63], [0.98, 6.78, 12.53], [4.64, 9.42, 12.53], [0.98, 4.02, 12.53], [4.64, 1.38, 12.53], [2.81, 2.7, 13.52], [2.81, 8.1, 13.52], [5.62, 5.4, 13.52], [5.62, 0.0, 13.52], [4.64, 4.02, 14.5], [0.98, 1.38, 14.5], [4.64, 6.78, 14.5], [0.98, 9.42, 14.5], [3.79, 1.38, 15.35], [1.83, 4.02, 15.35], [3.79, 9.42, 15.35], [1.83, 6.78, 15.35], [5.62, 8.1, 16.33], [5.62, 2.7, 16.33], [2.81, 0.0, 16.33], [2.81, 5.4, 16.33], [1.83, 9.42, 17.31], [3.79, 6.78, 17.31], [1.83, 1.38, 17.31], [3.79, 4.02, 17.31], [0.98, 6.78, 18.16], [4.64, 9.42, 18.16], [0.98, 4.02, 18.16], [4.64, 1.38, 18.16], [2.81, 2.7, 19.14], [2.81, 8.1, 19.14], [5.62, 5.4, 19.14], [5.62, 0.0, 19.14], [4.64, 4.02, 20.12], [0.98, 1.38, 20.12], [4.64, 6.78, 20.12], [0.98, 9.42, 20.12], [3.79, 1.38, 20.97], [1.83, 4.02, 20.97], [3.79, 9.42, 20.97], [1.83, 6.78, 20.97], [5.62, 8.1, 21.95], [5.62, 2.7, 21.95], [2.81, 0.0, 21.95], [2.81, 5.4, 21.95], [1.83, 9.42, 22.94], [3.79, 6.78, 22.94], [1.83, 1.38, 22.94], [3.79, 4.02, 22.94], [1.03, 6.76, 23.85], [4.72, 9.39, 23.92], [0.89, 4.03, 23.9], [4.54, 1.34, 23.87], [2.77, 2.77, 24.81], [2.86, 8.13, 24.78], [5.61, 5.46, 24.85], [0.02, 0.06, 24.83], [4.53, 4.15, 25.85], [0.88, 1.57, 25.71], [4.75, 6.95, 25.8], [1.17, 9.58, 25.79], [3.38, 1.57, 26.84], [1.4, 4.22, 27.05], [4.51, 9.91, 27.25], [2.06, 6.91, 26.74], [0.32, 8.19, 27.75], [5.47, 2.57, 27.7], [2.85, 10.74, 27.78], [2.82, 5.38, 27.71], [2.51, 9.05, 28.76], [4.32, 6.48, 28.43], [1.12, 0.71, 28.3], [3.5, 3.82, 28.74], [1.33, 10.58, 50.76], [5.32, 1.25, 50.6], [2.97, 3.7, 50.6], [1.33, 2.47, 49.18], [4.14, 10.57, 49.11], [2.75, 1.1, 47.67], [5.53, 3.84, 47.67], [4.14, 2.47, 46.3], [1.33, 10.57, 46.32], [2.71, 3.8, 44.94], [5.58, 1.13, 44.94], [4.14, 10.57, 43.49], [1.33, 2.46, 43.49], [5.58, 3.8, 42.04], [2.71, 1.13, 42.04], [1.33, 10.57, 40.66], [4.14, 2.47, 40.68], [5.52, 1.1, 39.31], [2.77, 3.83, 39.31], [1.33, 2.46, 37.86], [4.14, 10.57, 37.86], [2.77, 1.1, 36.4], [5.52, 3.83, 36.4], [4.15, 2.46, 35.02], [1.34, 10.56, 35.03], [2.76, 3.81, 33.67], [5.58, 1.14, 33.68], [4.17, 5.16, 32.1], [1.37, 2.46, 32.24], [0.23, 3.9, 30.72], [2.59, 0.99, 30.84], [4.12, 2.54, 30.24], [1.33, 5.17, 50.76], [5.32, 6.65, 50.6], [2.97, 9.1, 50.6], [1.33, 7.87, 49.18], [4.14, 5.17, 49.11], [2.75, 6.5, 47.67], [5.53, 9.24, 47.67], [4.14, 7.87, 46.3], [1.33, 5.17, 46.32], [2.71, 9.2, 44.94], [5.58, 6.53, 44.94], [4.14, 5.17, 43.49], [1.33, 7.87, 43.49], [5.58, 9.2, 42.04], [2.71, 6.54, 42.04], [1.33, 5.17, 40.66], [4.14, 7.87, 40.68], [5.52, 6.5, 39.31], [2.77, 9.23, 39.31], [1.33, 7.87, 37.86], [4.14, 5.17, 37.86], [2.77, 6.5, 36.4], [5.52, 9.24, 36.4], [4.14, 7.86, 35.02], [1.34, 5.17, 35.01], [2.7, 9.18, 33.67], [5.54, 6.53, 33.66], [4.17, 10.54, 32.19], [1.29, 7.87, 32.21], [0.08, 9.32, 30.71], [2.53, 6.44, 30.82], [4.04, 7.98, 29.93]], "relaxed_positions_A": [[1.2, 6.76, 6.84], [4.45, 9.42, 6.85], [1.19, 4.03, 6.85], [4.43, 1.35, 6.84], [2.81, 2.69, 7.82], [2.81, 8.1, 7.83], [0.16, 5.4, 7.74], [5.47, 10.8, 7.74], [4.7, 4.04, 8.65], [0.91, 1.36, 8.64], [4.72, 6.76, 8.65], [0.93, 9.44, 8.65], [3.75, 1.38, 9.7], [1.87, 4.01, 9.7], [3.76, 9.42, 9.7], [1.87, 6.78, 9.7], [0.0, 8.1, 10.61], [5.62, 2.7, 10.61], [2.78, 10.8, 10.67], [2.85, 5.4, 10.67], [1.8, 9.42, 11.64], [3.82, 6.78, 11.63], [1.8, 1.38, 11.63], [3.82, 4.02, 11.63], [0.98, 6.78, 12.53], [4.64, 9.42, 12.53], [0.98, 4.02, 12.53], [4.64, 1.38, 12.53], [2.81, 2.7, 13.52], [2.81, 8.1, 13.52], [5.62, 5.4, 13.52], [5.62, 0.0, 13.52], [4.64, 4.02, 14.5], [0.98, 1.38, 14.5], [4.64, 6.78, 14.5], [0.98, 9.42, 14.5], [3.79, 1.38, 15.35], [1.83, 4.02, 15.35], [3.79, 9.42, 15.35], [1.83, 6.78, 15.35], [5.62, 8.1, 16.33], [5.62, 2.7, 16.33], [2.81, 0.0, 16.33], [2.81, 5.4, 16.33], [1.83, 9.42, 17.31], [3.79, 6.78, 17.31], [1.83, 1.38, 17.31], [3.79, 4.02, 17.31], [0.98, 6.78, 18.16], [4.64, 9.42, 18.16], [0.98, 4.02, 18.16], [4.64, 1.38, 18.16], [2.81, 2.7, 19.14], [2.81, 8.1, 19.14], [5.62, 5.4, 19.14], [5.62, 0.0, 19.14], [4.64, 4.02, 20.12], [0.98, 1.38, 20.12], [4.64, 6.78, 20.12], [0.98, 9.42, 20.12], [3.79, 1.38, 20.97], [1.83, 4.02, 20.97], [3.79, 9.42, 20.97], [1.83, 6.78, 20.97], [5.62, 8.1, 21.95], [5.62, 2.7, 21.95], [2.81, 0.0, 21.95], [2.81, 5.4, 21.95], [1.83, 9.42, 22.94], [3.79, 6.78, 22.94], [1.83, 1.38, 22.94], [3.79, 4.02, 22.94], [1.03, 6.79, 23.83], [4.72, 9.41, 23.89], [0.9, 4.05, 23.86], [4.54, 1.36, 23.84], [2.76, 2.8, 24.82], [2.88, 8.14, 24.8], [5.61, 5.48, 24.82], [0.03, 0.07, 24.79], [4.54, 4.15, 25.79], [0.87, 1.58, 25.68], [4.74, 6.94, 25.76], [1.18, 9.59, 25.73], [3.42, 1.56, 26.77], [1.45, 4.18, 26.89], [4.53, 9.87, 27.12], [2.02, 6.92, 26.69], [0.33, 8.19, 27.82], [5.52, 2.58, 27.74], [2.86, 10.71, 27.69], [2.84, 5.37, 27.64], [2.54, 9.0, 28.68], [4.33, 6.48, 28.38], [1.12, 0.66, 28.2], [3.56, 3.81, 28.65], [1.32, 10.56, 50.7], [5.31, 1.23, 50.54], [2.96, 3.68, 50.54], [1.32, 2.46, 49.12], [4.13, 10.56, 49.05], [2.74, 1.08, 47.61], [5.52, 3.83, 47.61], [4.13, 2.45, 46.24], [1.32, 10.56, 46.26], [2.7, 3.78, 44.88], [5.57, 1.12, 44.88], [4.13, 10.55, 43.43], [1.32, 2.45, 43.43], [5.57, 3.79, 41.98], [2.7, 1.12, 41.98], [1.32, 10.56, 40.6], [4.13, 2.45, 40.62], [5.51, 1.08, 39.25], [2.76, 3.82, 39.25], [1.32, 2.45, 37.8], [4.13, 10.55, 37.8], [2.76, 1.09, 36.34], [5.51, 3.82, 36.34], [4.13, 2.45, 34.97], [1.33, 10.56, 34.99], [2.74, 3.8, 33.62], [5.57, 1.13, 33.63], [4.16, 5.15, 32.06], [1.35, 2.45, 32.19], [0.23, 3.9, 30.65], [2.58, 0.97, 30.78], [4.11, 2.54, 30.21], [1.32, 5.16, 50.7], [5.31, 6.64, 50.54], [2.96, 9.09, 50.54], [1.32, 7.86, 49.12], [4.13, 5.16, 49.05], [2.74, 6.49, 47.61], [5.52, 9.23, 47.61], [4.13, 7.86, 46.24], [1.32, 5.16, 46.26], [2.7, 9.19, 44.88], [5.57, 6.52, 44.88], [4.13, 5.15, 43.43], [1.32, 7.85, 43.43], [5.57, 9.19, 41.98], [2.7, 6.52, 41.98], [1.32, 5.16, 40.6], [4.13, 7.86, 40.62], [5.51, 6.49, 39.25], [2.76, 9.22, 39.25], [1.32, 7.85, 37.8], [4.13, 5.15, 37.8], [2.76, 6.49, 36.34], [5.51, 9.22, 36.34], [4.13, 7.85, 34.97], [1.33, 5.15, 34.97], [2.69, 9.17, 33.63], [5.53, 6.51, 33.62], [4.16, 10.51, 32.15], [1.28, 7.85, 32.18], [0.08, 9.29, 30.66], [2.52, 6.44, 30.76], [3.98, 8.03, 29.88]], "largest_force_eV_per_A": 0.024}, "notes_on_the_results": {"known_limit": "Our DFT code often warns that a k-mesh, which is shifted off Γ, lacks the crystal's symmetry. For 107 bulk crystals with that warning, the HSE06 gaps were within 0.1 eV of VASP's. Its effect on the slabs is untested. ", "warnings": ["Cu₂ZnGeSe₄'s bare levels, and so the dipole, are those of its partly filled plane, and may be far from a real surface's. So may the line-up, where the crystals hardly bond.", "In r²SCAN's narrower gaps the two crystals' bands overlap, so charge that passes between them may make the offsets too small."]}, "run_times": ["structure search with the learned potential PET-MAD and D3 (160 atoms): 565 s on 16 vCPUs (AMD EPYC).", "r²SCAN+rVV10 potentials and edges of a bulk crystal in our DFT code, 2 runs (8 to 12 atoms): 5 to 9 s each on 16 vCPUs (AMD EPYC, Intel Xeon).", "HSE06 band edges of a bulk crystal in our DFT code, 2 runs (8 to 12 atoms): 8 to 12 s each on 16 vCPUs (AMD EPYC).", "r²SCAN+rVV10 relaxation of a slab in our DFT code, 3 runs (64 to 160 atoms): 127 to 944 s each on 16 vCPUs (Intel Xeon).", "r²SCAN+rVV10 single point of a slab in our DFT code, 3 runs (64 to 160 atoms): 55 to 464 s each on 16 vCPUs (AMD EPYC, Intel Xeon)."]}